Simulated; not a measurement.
{"formula": "NaAsF4", "space_group": "P2_1/c", "property": "orbital make-up of the electronic states", "method": {"name": "r²SCAN+rVV10, with Löwdin's projections of the states", "program": "our DFT code", "known_error": "In our tests on 61 crystals, our DFT code and VASP agreed within 0.05 eV on a centre and 1 point on a share nine times in ten, but another choice of orbitals often changes a share by 10 to 60% of itself, and typically moves a centre by 0.1 eV, or by 0.3 for an early metal's d and 0.7 for a metal's p."}, "notes": ["Our DFT code projects the states on free atoms' orbitals, made orthogonal by Löwdin's method, and our own script averages over energy, so counts and shares are approximate.", "A shell's centre is the mean energy of the middle 80% of its filled states, over all its element's atoms, and its marks are the means around their 10% and 90% points. Its count includes its share of the bonds, so a formally empty shell has one too.", "What a shell has below the lowest energy that is counted, as in the 2s bands of N, O and F, is left out, so its count can be short.", "Energies are from the valence-band top, and states are counted down to −12 eV, or −17 for As 4s. A shell may have gaps between its marks, so its centre is a mean and needn't be a level. Weight in a distant band can pull a mark far out, and the centre too.", "The shares of the highest filled and the lowest empty state are means over any states that are degenerate with them. Those within 0.3 eV can differ, since a flatter band nearby can outweigh that state.", "The rest of the states lies in shells that aren't named, such as most elements' outer s, or in no orbital, as between the atoms. Most metals' empty p shells aren't projected on, so their neighbours' counts and shares take in part of that weight.", "The remaining notes are on the crystal's structure and ground state.", "The gap of a halide in r²SCAN+rVV10 is typically 25 to 35% too narrow, by our tests."], "caution": "The crystal's structure or ground state is in some doubt; see the notes after the results.", "values": {"filled_shells": {"As 4s": {"electrons_per_atom": 1.6, "centre_eV": -6.47, "lower_mark_eV": -9.8, "upper_mark_eV": -0.3}, "As 4p": {"electrons_per_atom": 1.3, "centre_eV": -4.15, "lower_mark_eV": -5.7, "upper_mark_eV": -0.4}, "F 2p": {"electrons_per_atom": 5.6, "centre_eV": -3.34, "lower_mark_eV": -5.9, "upper_mark_eV": -1.8}}, "shares_within_0.3_eV_of_the_valence_band_top_percent": {"F 2p": 56, "As 4s": 26, "As 4p": 16, "the rest": 2}, "shares_within_0.3_eV_of_the_conduction_band_bottom_percent": {"As 4p": 71, "F 2p": 15, "the rest": 13}, "shares_of_the_highest_filled_state_percent": {"F 2p": 56, "As 4s": 26, "As 4p": 17, "the rest": 1}, "shares_of_the_lowest_empty_state_percent": {"As 4p": 68, "F 2p": 14, "the rest": 18}}, "structure": {"cell": {"a": 7.812, "b": 5.448, "c": 8.255, "beta": 94.13}, "sites": [["Na", "4e", 0.1422, 0.1901, 0.1634], ["As", "4e", 0.3179, 0.6958, 0.3453], ["F", "4e", 0.1194, 0.6365, 0.8386], ["F", "4e", 0.1696, 0.0751, 0.9067], ["F", "4e", 0.2709, 0.569, 0.1491], ["F", "4e", 0.3907, 0.5239, 0.7305]], "relaxed_in": "r²SCAN+rVV10", "starting_structure": "a guess, made by putting other elements into another crystal's structure, and relaxing or resizing it with learned potentials"}, "ground_state": {"method": "r²SCAN+rVV10", "program": "our DFT code", "energy_above_hull_meV_per_atom": 0, "magnetic_order": "none"}, "notes_on_the_results": {"notes": ["The remaining notes are on the crystal's structure and ground state.", "Learned potentials relaxed some other structures of this formula and put them higher, and DFT didn't calculate them, so one may still be lower."]}, "run_times": {"this_property": ["Our DFT code, r²SCAN+rVV10 single point with density of states (24 atoms, 60 k-points, 490-point k-mesh for the density of states): 63 s on 16 vCPUs (Intel Xeon)."]}}